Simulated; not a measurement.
{"material": "P6₃/mmc WS₂(0001) on C2/c Nb₂O₅(100)", "family": "junctions of semiconductors and insulators", "design": {"substrate": "Nb2O5", "film": "WS2", "fit": 1}, "method": "One abrupt interface between two stoichiometric slabs in vacuum, at 0 K, with the film strained to the substrate. Indices are on the axes of each space group's standard setting. Each crystal was relaxed beforehand in r²SCAN+rVV10 in VASP. The learned potential PET-MAD ranked its faces and endings, and with D3 chose the arrangement, and but for magnetic metals and some other magnets set the film's thinning and inner displacements and each slab's far face, which DFT holds as they are. r²SCAN+rVV10 in our DFT code (PAW, 480 eV, dipole correction) relaxed up to 6 Å on each side of the interface, and the same atoms of each slab alone, for up to three pairs of endings. The values are those of the pair with the highest work of separation less the cost of its two cuts, which is the potential's less what the bare slabs gain in DFT. Band edges are those of the unstrained bulk crystals in HSE06, plus any spin–orbit shift from r²SCAN in VASP, lined up by the atoms' potentials in each slab's middle, and followed to the interface along any field there.", "check_against_measurements": {"summary": "The valence offsets were compared with published measurements on 103 pairs, whatever face was measured, and the conduction offsets on 40, many of them derived from measured gaps. They were 0.91 and 0.93 eV off (root mean square). Half of the valence offsets were within 0.38 eV, but 19 missed by over 1 eV, and the worst by 3.9 eV. Sorted afterwards, those with a face that is said to be made neutral by a partly filled plane, or with a warning of a field, did no better than predicting no change, and those with a gap of over 6 eV were about 1.2 eV off. The work and the dipole are unchecked. About a fifth of the library was added after this comparison: most of its magnets, ordered alloys and semimetals, every crystal of over 24 atoms, and those with Pr, Nd or a noble gas.", "properties": {"valence offset": {"bar": "missed, with a mean error in a change of 0.92 eV, against a bar of 0.35 and 1.76 for predicting no change", "least_change_taken_as_resolved": "0.95 eV"}, "conduction offset": {"bar": "missed, with a mean error in a change of 0.70 eV, against a bar of 0.35 and 1.42 for predicting no change", "least_change_taken_as_resolved": "0.95 eV"}}}, "known_limit": "Our DFT code often warns that a k-mesh, which is shifted off Γ, lacks the crystal's symmetry. For 107 bulk crystals with that warning, the HSE06 gaps were within 0.1 eV of VASP's. Its effect on the slabs is untested.", "warnings": ["Nothing tests how far the two crystals would react in time, or whether this interface could be grown. Other faces, endings or oxygen contents can give very different values."], "caution": "Some of these results are doubtful; see the notes after them.", "substrate": {"formula": "Nb2O5", "space_group": "C2/c", "lattice_lengths_A": [12.77, 4.868, 5.545], "face": "(100)", "cells_in_the_ending": 1, "outer_planes_before_relaxing": "O₂, Nb₂ at 0.8 Å, O₂ at 1.2 Å, O₂ at 2.5 Å", "on_the_relaxed_bare_face": "each element's outermost atom lies at a depth of 0.0 Å for O and 0.8 Å for Nb", "hse06_gap_eV": 4.11, "r2scan_rvv10_gap_without_spin_orbit_coupling_eV": 3.09, "spin_orbit_coupling_included": true, "bare_ionisation_energy_eV": 8.82, "bare_electron_affinity_eV": 4.72}, "film": {"formula": "WS2", "space_group": "P6_3/mmc", "lattice_lengths_A": [3.167, 3.167, 12.419], "face": "(0001)", "cells_in_the_ending": 1, "outer_planes_before_relaxing": "S, W at 1.6 Å", "on_the_relaxed_bare_face": "each element's outermost atom lies at a depth of 0.0 Å for S and 1.5 Å for W", "note": "The lattice lengths are the unstrained crystal's, and the bare levels the strained film's.", "hse06_gap_eV": 1.5, "r2scan_rvv10_gap_without_spin_orbit_coupling_eV": 1.11, "spin_orbit_coupling_included": true, "bare_ionisation_energy_eV": 5.55, "bare_electron_affinity_eV": 4.04}, "fit": "6 cells of WS₂(0001) on 2 of Nb₂O₅(100), with [1-100] along [001], in 54.0 Å² and 156 atoms; the film is strained by +2.5% and +1.1% in the plane and −0.4% along its normal", "values": {"valence_offset_eV": 2.97, "conduction_offset_eV": 0.37, "work_of_separation_J_per_m2": 0.39, "shortest_distance_across_A": 2.99, "interface_dipole_eV": -0.31, "alignment": "staggered (type II), with the lower conduction edge in Nb₂O₅ and the higher valence edge in WS₂"}, "standard_errors": {}, "definitions": {"valence_offset_eV": "The film's valence edge less the substrate's.", "conduction_offset_eV": "The film's conduction edge less the substrate's.", "work_of_separation_J_per_m2": "The energy to part the interface into two relaxed slabs, with the film still strained.", "shortest_distance_across_A": "The shortest distance between an atom of the substrate and one of the film.", "interface_dipole_eV": "How far joining raises the film's levels against the substrate's, from where a common vacuum level puts them."}, "search": ["the learned potential PET-MAD, with D3's dispersion, relaxed 32 placings, and has a work of separation of 0.41 J/m² for this one", "Nb₂O₅ ends, before relaxing and in one cell of its face, in O₂, Nb₂ at 0.8 Å, O₂ at 1.2 Å, O₂ at 2.5 Å", "WS₂ ends, before relaxing and in one cell of its face, in S, W at 1.6 Å"], "other_endings": [], "bonding": "shortest distance across 2.99 Å (S–O, the film's atom first); contacts within 1.17 times their covalent radii and 0.7 Å of both atoms' shortest: none", "structure": {"cell_A": [[0.0, 5.545, 0.0], [-9.736, 0.0, 0.0], [0.0, 0.0, 56.0]], "symbols": "O O Nb Nb O O O O O O Nb Nb O O O O Nb Nb O O O O O O Nb Nb O O O O Nb Nb O O O O O O Nb Nb O O O O Nb Nb O O O O O O Nb Nb O O O O Nb Nb O O O O O O Nb Nb O O O O Nb Nb O O O O O O Nb Nb O O S W S S W S S W S S W S S W S S W S S W S S W S S W S S W S S W S S W S S W S S W S S W S S W S S W S S W S S W S S W S S W S S W S S W S S W S", "substrate_atoms": 84, "positions_from_the_learned_potential_A": [[-4.73, 5.12, 7.21], [-0.14, 2.35, 7.2], [-3.79, 3.54, 8.0], [-1.09, 0.77, 8.01], [-2.54, 2.12, 7.99], [-2.33, 4.9, 7.99], [-0.51, 0.87, 9.8], [-4.36, 3.64, 9.8], [-2.15, 2.78, 11.13], [-2.72, 0.01, 11.13], [-1.18, 1.32, 11.53], [-3.68, 4.09, 11.53], [-0.35, 4.97, 12.34], [-4.52, 2.2, 12.34], [-2.08, 1.14, 13.43], [-2.79, 3.91, 13.43], [-1.26, 4.81, 14.25], [-3.61, 2.03, 14.25], [-0.28, 3.34, 14.63], [-4.59, 0.57, 14.63], [-2.92, 2.5, 15.97], [-1.95, 5.27, 15.97], [-4.59, 4.43, 17.31], [-0.28, 1.66, 17.31], [-3.61, 2.97, 17.69], [-1.26, 0.19, 17.69], [-2.79, 1.09, 18.51], [-2.08, 3.86, 18.51], [-4.52, 2.8, 19.6], [-0.35, 0.03, 19.6], [-3.68, 0.9, 20.39], [-1.19, 3.68, 20.39], [-2.72, 4.99, 20.81], [-2.15, 2.22, 20.81], [-0.51, 4.15, 22.14], [-4.36, 1.36, 22.14], [-2.3, 0.15, 23.96], [-2.57, 2.93, 23.9], [-1.08, 4.25, 23.91], [-3.77, 1.49, 23.91], [-0.2, 2.62, 24.71], [-4.71, 5.42, 24.73], [-9.59, 5.12, 7.21], [-5.01, 2.35, 7.2], [-8.66, 3.54, 8.0], [-5.95, 0.77, 8.01], [-7.41, 2.12, 7.99], [-7.2, 4.9, 7.99], [-5.38, 0.87, 9.8], [-9.22, 3.64, 9.8], [-7.02, 2.78, 11.13], [-7.58, 0.01, 11.13], [-6.05, 1.32, 11.53], [-8.55, 4.09, 11.53], [-5.22, 4.97, 12.34], [-9.38, 2.2, 12.34], [-6.95, 1.14, 13.43], [-7.65, 3.91, 13.43], [-6.13, 4.81, 14.25], [-8.48, 2.03, 14.25], [-5.14, 3.34, 14.63], [-9.46, 0.57, 14.63], [-7.79, 2.5, 15.97], [-6.82, 5.27, 15.97], [-9.46, 4.43, 17.31], [-5.14, 1.66, 17.31], [-8.48, 2.97, 17.69], [-6.13, 0.19, 17.69], [-7.65, 1.09, 18.51], [-6.95, 3.86, 18.51], [-9.39, 2.8, 19.6], [-5.22, 0.03, 19.6], [-8.55, 0.9, 20.4], [-6.06, 3.68, 20.4], [-7.58, 4.99, 20.81], [-7.02, 2.22, 20.81], [-5.39, 4.14, 22.15], [-9.21, 1.38, 22.14], [-7.16, 0.16, 23.92], [-7.44, 2.93, 23.97], [-5.96, 4.26, 23.93], [-8.65, 1.48, 23.93], [-5.02, 2.65, 24.72], [-9.54, 5.39, 24.7], [-5.61, 5.07, 48.8], [-3.99, 0.45, 47.25], [-5.61, 5.08, 45.7], [-3.99, 0.45, 42.65], [-5.61, 5.08, 41.1], [-3.99, 0.45, 39.56], [-5.58, 5.09, 36.46], [-3.96, 0.46, 34.91], [-5.58, 5.09, 33.36], [-3.96, 4.16, 30.38], [-5.58, 3.23, 28.83], [-3.96, 4.15, 27.3], [-8.85, 5.07, 48.8], [-7.23, 0.45, 47.25], [-8.85, 5.08, 45.7], [-7.23, 0.45, 42.65], [-8.85, 5.08, 41.1], [-7.23, 0.45, 39.56], [-8.83, 5.09, 36.46], [-7.2, 0.46, 34.91], [-8.83, 5.09, 33.36], [-7.22, 4.15, 30.37], [-8.83, 3.24, 28.81], [-7.19, 4.16, 27.26], [-7.23, 2.3, 48.8], [-5.61, 3.22, 47.25], [-7.23, 2.3, 45.7], [-5.61, 3.23, 42.65], [-7.23, 2.31, 41.1], [-5.61, 3.23, 39.56], [-7.2, 2.32, 36.46], [-5.58, 3.24, 34.91], [-7.2, 2.32, 33.36], [-5.59, 1.38, 30.38], [-7.21, 0.46, 28.83], [-5.59, 1.38, 27.3], [-2.36, 5.07, 48.8], [-0.74, 0.45, 47.25], [-2.36, 5.08, 45.7], [-0.74, 0.45, 42.65], [-2.36, 5.08, 41.1], [-0.74, 0.45, 39.56], [-2.34, 5.09, 36.46], [-0.71, 0.46, 34.91], [-2.34, 5.09, 33.36], [-0.71, 4.16, 30.36], [-2.34, 3.23, 28.83], [-0.74, 4.16, 27.28], [-0.74, 2.3, 48.8], [-8.85, 3.22, 47.25], [-0.74, 2.3, 45.7], [-8.85, 3.23, 42.65], [-0.74, 2.31, 41.1], [-8.85, 3.23, 39.56], [-0.71, 2.32, 36.46], [-8.83, 3.24, 34.91], [-0.71, 2.32, 33.36], [-8.84, 1.39, 30.36], [-0.72, 0.47, 28.81], [-8.82, 1.38, 27.28], [-3.98, 2.3, 48.8], [-2.36, 3.22, 47.25], [-3.98, 2.3, 45.7], [-2.36, 3.23, 42.65], [-3.99, 2.31, 41.1], [-2.36, 3.23, 39.56], [-3.96, 2.32, 36.46], [-2.34, 3.24, 34.91], [-3.96, 2.32, 33.36], [-2.34, 1.38, 30.37], [-3.97, 0.46, 28.83], [-2.36, 1.39, 27.27]], "relaxed_positions_A": [[-4.73, 5.12, 7.21], [-0.14, 2.35, 7.2], [-3.79, 3.54, 8.0], [-1.09, 0.77, 8.01], [-2.54, 2.12, 7.99], [-2.33, 4.9, 7.99], [-0.51, 0.87, 9.8], [-4.36, 3.64, 9.8], [-2.15, 2.78, 11.13], [-2.72, 0.01, 11.13], [-1.18, 1.32, 11.53], [-3.68, 4.09, 11.53], [-0.35, 4.97, 12.34], [-4.52, 2.2, 12.34], [-2.08, 1.14, 13.43], [-2.79, 3.91, 13.43], [-1.26, 4.81, 14.25], [-3.61, 2.03, 14.25], [-0.28, 3.34, 14.63], [-4.59, 0.57, 14.63], [-2.92, 2.5, 15.97], [-1.95, 5.27, 15.97], [-4.59, 4.43, 17.31], [-0.28, 1.66, 17.31], [-3.61, 2.97, 17.69], [-1.26, 0.19, 17.69], [-2.79, 1.09, 18.51], [-2.08, 3.86, 18.51], [-4.52, 2.8, 19.6], [-0.35, 0.03, 19.6], [-3.69, 0.92, 20.41], [-1.18, 3.69, 20.41], [-2.72, 5.0, 20.8], [-2.15, 2.23, 20.8], [-0.51, 4.15, 22.13], [-4.36, 1.39, 22.14], [-2.29, 0.18, 23.88], [-2.57, 2.96, 23.92], [-1.09, 4.28, 23.92], [-3.78, 1.51, 23.93], [-0.2, 2.63, 24.68], [-4.68, 5.44, 24.7], [-9.59, 5.12, 7.21], [-5.01, 2.35, 7.2], [-8.66, 3.54, 8.0], [-5.95, 0.77, 8.01], [-7.41, 2.12, 7.99], [-7.2, 4.9, 7.99], [-5.38, 0.87, 9.8], [-9.22, 3.64, 9.8], [-7.02, 2.78, 11.13], [-7.58, 0.01, 11.13], [-6.05, 1.32, 11.53], [-8.55, 4.09, 11.53], [-5.22, 4.97, 12.34], [-9.38, 2.2, 12.34], [-6.95, 1.14, 13.43], [-7.65, 3.91, 13.43], [-6.13, 4.81, 14.25], [-8.48, 2.03, 14.25], [-5.14, 3.34, 14.63], [-9.46, 0.57, 14.63], [-7.79, 2.5, 15.97], [-6.82, 5.27, 15.97], [-9.46, 4.43, 17.31], [-5.14, 1.66, 17.31], [-8.48, 2.97, 17.69], [-6.13, 0.19, 17.69], [-7.65, 1.09, 18.51], [-6.95, 3.86, 18.51], [-9.38, 2.8, 19.6], [-5.22, 0.03, 19.6], [-8.56, 0.92, 20.41], [-6.05, 3.7, 20.42], [-7.58, 5.0, 20.8], [-7.02, 2.23, 20.8], [-5.38, 4.16, 22.14], [-9.22, 1.37, 22.14], [-7.16, 0.19, 23.94], [-7.44, 2.96, 23.9], [-5.96, 4.29, 23.94], [-8.65, 1.51, 23.94], [-5.05, 2.67, 24.7], [-9.54, 5.4, 24.68], [-5.62, 5.02, 48.99], [-3.99, 0.39, 47.44], [-5.62, 5.02, 45.89], [-3.99, 0.4, 42.84], [-5.62, 5.02, 41.29], [-3.99, 0.4, 39.74], [-5.59, 5.03, 36.65], [-3.97, 0.41, 35.1], [-5.59, 5.03, 33.55], [-3.97, 4.13, 30.42], [-5.59, 3.21, 28.87], [-3.96, 4.13, 27.33], [-8.86, 5.02, 48.99], [-7.24, 0.39, 47.44], [-8.86, 5.02, 45.89], [-7.24, 0.4, 42.84], [-8.86, 5.02, 41.29], [-7.24, 0.4, 39.74], [-8.84, 5.03, 36.65], [-7.21, 0.41, 35.1], [-8.84, 5.03, 33.55], [-7.22, 4.13, 30.4], [-8.83, 3.22, 28.84], [-7.19, 4.14, 27.3], [-7.24, 2.25, 48.99], [-5.62, 3.17, 47.44], [-7.24, 2.25, 45.89], [-5.62, 3.17, 42.84], [-7.24, 2.25, 41.29], [-5.62, 3.17, 39.74], [-7.21, 2.26, 36.65], [-5.59, 3.18, 35.1], [-7.21, 2.26, 33.55], [-5.59, 1.36, 30.42], [-7.21, 0.44, 28.87], [-5.59, 1.36, 27.34], [-2.37, 5.02, 48.99], [-0.75, 0.39, 47.44], [-2.37, 5.02, 45.89], [-0.75, 0.4, 42.84], [-2.37, 5.02, 41.29], [-0.75, 0.4, 39.74], [-2.34, 5.03, 36.65], [-0.72, 0.41, 35.1], [-2.34, 5.03, 33.55], [-0.71, 4.14, 30.39], [-2.35, 3.21, 28.87], [-0.75, 4.13, 27.32], [-0.75, 2.25, 48.99], [-8.86, 3.17, 47.44], [-0.75, 2.25, 45.89], [-8.86, 3.17, 42.84], [-0.75, 2.25, 41.29], [-8.86, 3.17, 39.74], [-0.72, 2.26, 36.65], [-8.83, 3.18, 35.1], [-0.72, 2.26, 33.55], [-8.84, 1.37, 30.39], [-0.72, 0.44, 28.84], [-8.81, 1.36, 27.31], [-3.99, 2.25, 48.99], [-2.37, 3.17, 47.44], [-3.99, 2.25, 45.89], [-2.37, 3.17, 42.84], [-3.99, 2.25, 41.29], [-2.37, 3.17, 39.74], [-3.97, 2.26, 36.65], [-2.34, 3.18, 35.1], [-3.97, 2.26, 33.55], [-2.34, 1.35, 30.4], [-3.97, 0.44, 28.87], [-2.36, 1.37, 27.3]], "largest_force_eV_per_A": 0.065}, "notes_on_the_results": {"warnings": ["The joined cell has rearranged, moving an atom of S in WS₂ by 1.8 Å, and another search could end elsewhere.", "Alone, the slab of WS₂ has rearranged, moving an atom of W by 1.8 Å, much as in the joined cell. Its bare levels are that slab's, and the work is measured against it."]}, "run_times": ["structure search with the learned potential PET-MAD and D3 (156 atoms): 196 s on 16 vCPUs (Intel Xeon).", "r²SCAN+rVV10 potentials and edges of a bulk crystal in our DFT code, 2 runs (6 to 14 atoms): 7 to 8 s each on 16 vCPUs (AMD EPYC, Intel Xeon).", "HSE06 band edges of a bulk crystal in our DFT code, 2 runs (6 to 14 atoms): 10 to 19 s each on 16 vCPUs (AMD EPYC, Intel Xeon).", "r²SCAN+rVV10 relaxation of a slab in our DFT code, 3 runs (72 to 156 atoms): 72 to 721 s each on 16 vCPUs (AMD EPYC, Intel Xeon).", "r²SCAN+rVV10 single point of a slab in our DFT code, 3 runs (72 to 156 atoms): 20 to 84 s each on 16 vCPUs (AMD EPYC, Intel Xeon)."]}